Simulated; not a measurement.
{"title": "Ordered monolayers of R–Si(OH)₃ (R = ethyl) on 4H-SiC(0001), with one OH on each top Si atom", "method": "Plane-wave PAW DFT in VASP 6.6.1, at 0 K with no vibrations. rev-vdW-DF2 relaxed the structures, and r²SCAN+rVV10, optB88-vdW and BEEF-vdW are single points on those. The three vdW-DFs use VASP's recommended PAW datasets at 500 eV, and r²SCAN+rVV10 harder ones at 600 eV. The single points have real-space projectors, a dipole correction and on a metal a finer mesh of k-points than the relaxations. Smearing is Gaussian, of 0.15 eV on a metal and otherwise 0.03, and energies are extrapolated to none. At each density, rigid molecules with extended chains were packed from random starts, the learned potential PET-MAD-S with D3 relaxed and varied the best of those, and DFT relaxed the lowest few. The free molecule is the lowest of up to four conformers, with its chain extended.", "known_errors": "This kind of calculation missed our marks against measured monolayers, each of which was compared at its measured density, or else at the one with the lowest energy per molecule. For 33 layers the change of work function was off by 0.5 to 0.6 eV (69 to 87%, by the functional), mostly too negative, which is about as poor as guessing one value. Only 8 of those were measured from a clean face, and there rev-vdW-DF2 was off by 0.4 eV (56%). The tilts of 22 were off by 23° (109%), mostly too large. The thicknesses of 13 were off by 18%, and the densities of 18 by 19%, both mostly too small. The energies are unchecked. A second, harder search of 55 random layers found a packing over 0.1 eV lower for 3 of them, by up to 0.3 eV (16%). It moved their changes of work function, which depend strongly on the packing, by about 0.14 eV (12%) on average, and by up to 1.6 eV. Finer k-points moved 16 layers' energies by at most 0.02 eV (0.3% on average). The layer is a perfect crystal with at most three molecules in its cell, on a flat face. So small a cell can space the heads unevenly, which overstates a layer's crowding. A real layer has disordered chains, domains and pinholes, and may rebuild the face, as thiolates do on Cu, Ag and Au by binding adatoms. The search started from the stated form of the head, with acidic protons free to move, so another form may be lower. No barrier to forming the layer, or to its falling apart, was calculated. The energies leave out the entropy that a gas loses on binding, and any solvent, so they don't by themselves say which density forms. Its silanols aren't condensed with each other, as a real silane layer's partly are.", "face": {"name": "4H-SiC(0001), with one OH on each top Si atom", "made": "The slab was cut from the bulk crystal, with 4 bilayers and an H-capped back. The lowest bilayer and its H are held. The best arrangements from annealing with the learned potential PET-MAD-S were at most 0.01 eV lower in DFT. It keeps the lattice constants of r²SCAN+rVV10, and was relaxed again in each layer's own cell.", "reference": "In some cells the clean face takes another form, which in rev-vdW-DF2 lowers its energy by 0.17 eV per nm², and changes its work function by +0.25 eV. The energies and changes of work function all count from that form, whose gain per area and vacuum level are from runs in one such cell.", "caveat": "The full, ordered layer is an idealised ending. It ends on a hexagonally stacked bilayer, which is one of this polytype's two sorts of terrace."}, "molecule": {"formula": "C₂H₈O₃Si", "smiles": "O[Si](O)(O)CC", "R": "ethyl"}, "equation": "O–H* + R–Si(OH)₃ → O–Si(OH)₂R* + H₂O", "notation": "* marks what is on the face, and a negative energy is downhill from the clean face and the gas. A tilt is from the face's normal, and the thickness runs from the clean face's highest atom to each molecule's highest, both other than H, and is averaged over the cell's molecules. The change of work function is that of the vacuum level over the face, against that under the slab. It leaves out band bending.", "layers": [{"molecules_per_nm²": 4.88, "area_per_molecule_Å²": 20.5, "molecules_in_the_cell": 2, "k_points": "2×3", "energy_of_the_equation_per_molecule_eV": {"rev-vdW-DF2": 0.03, "r²SCAN+rVV10": -0.04, "optB88-vdW": -0.13, "BEEF-vdW": 0.6}, "energy_per_area_in_rev-vdW-DF2_eV_per_nm²": 0.1, "change_of_work_function_eV": {"rev-vdW-DF2": -0.41, "r²SCAN+rVV10": -0.38, "optB88-vdW": -0.41, "BEEF-vdW": -0.39}, "thickness_Å": 4.4, "each_molecule's_bonds_to_the_face_Å": ["Si–O 1.65", "Si–O 1.65"], "packings_relaxed_with_the_potential": 80, "DFT's_other_packings_above_it_eV_per_molecule": [0.02, 0.04]}, {"molecules_per_nm²": 4.07, "area_per_molecule_Å²": 24.6, "molecules_in_the_cell": 1, "k_points": "4×4", "energy_of_the_equation_per_molecule_eV": {"rev-vdW-DF2": -0.45, "r²SCAN+rVV10": -0.52, "optB88-vdW": -0.62, "BEEF-vdW": -0.04}, "energy_per_area_in_rev-vdW-DF2_eV_per_nm²": -1.8, "change_of_work_function_eV": {"rev-vdW-DF2": -0.34, "r²SCAN+rVV10": -0.32, "optB88-vdW": -0.34, "BEEF-vdW": -0.32}, "thickness_Å": 4.2, "each_molecule's_bonds_to_the_face_Å": ["Si–O 1.64"], "packings_relaxed_with_the_potential": 55, "DFT's_other_packings_above_it_eV_per_molecule": [0.0, 0.01]}, {"molecules_per_nm²": 3.49, "area_per_molecule_Å²": 28.7, "molecules_in_the_cell": 2, "k_points": "2×3", "energy_of_the_equation_per_molecule_eV": {"rev-vdW-DF2": -0.63, "r²SCAN+rVV10": -0.66, "optB88-vdW": -0.78, "BEEF-vdW": -0.2}, "energy_per_area_in_rev-vdW-DF2_eV_per_nm²": -2.2, "change_of_work_function_eV": {"rev-vdW-DF2": 0.27, "r²SCAN+rVV10": 0.3, "optB88-vdW": 0.27, "BEEF-vdW": 0.28}, "thickness_Å": 4.2, "each_molecule's_bonds_to_the_face_Å": ["Si–O 1.65", "Si–O 1.68"], "packings_relaxed_with_the_potential": 80, "DFT's_other_packings_above_it_eV_per_molecule": [0.06, 0.13]}], "between_the_densities": {"molecules_per_nm²_with_the_lowest_energy_per_molecule": {"rev-vdW-DF2": 3.49, "r²SCAN+rVV10": 3.49, "optB88-vdW": 3.49, "BEEF-vdW": 3.49}, "one_density_is_within_0.05_eV_of_the_lowest_in_every_method": true, "energy_of_each_added_molecule_eV": {"from 3.49 to 4.07 per nm²": {"rev-vdW-DF2": 0.7, "r²SCAN+rVV10": 0.3, "optB88-vdW": 0.3, "BEEF-vdW": 0.9}, "from 4.07 to 4.88 per nm²": {"rev-vdW-DF2": 2.4, "r²SCAN+rVV10": 2.3, "optB88-vdW": 2.4, "BEEF-vdW": 3.8}}, "note": "An added molecule's energy is a small difference between two layers, which magnifies their errors several times."}, "structure_of_one_layer": {"molecules_per_nm²": 3.49, "cell_Å": [[-7.989, -7.687, 0.0], [2.663, -4.612, 0.0], [0.0, 0.0, 36.0]], "atoms_Å": ["C -5.33 -9.22 2.10 held", "H -5.33 -9.22 1.00 held", "Si -4.44 -7.69 2.73 held", "C -4.44 -7.69 4.63", "Si -5.33 -9.23 5.26", "C -5.33 -9.23 7.16", "Si -3.55 -9.23 7.80", "C -3.55 -9.23 9.71", "Si -5.33 -9.21 10.27", "O -5.38 -9.12 11.94", "H -6.23 -8.70 12.21", "C -2.66 -7.69 2.10 held", "H -2.66 -7.69 1.00 held", "Si -1.78 -6.15 2.73 held", "C -1.78 -6.15 4.63", "Si -2.66 -7.69 5.26", "C -2.66 -7.69 7.16", "Si -0.89 -7.69 7.80", "C -0.88 -7.69 9.72", "Si -2.66 -7.68 10.33", "O -2.64 -7.63 11.99", "H -3.49 -7.25 12.32", "C -5.33 -6.15 2.10 held", "H -5.33 -6.15 1.00 held", "Si -4.44 -4.61 2.73 held", "C -4.44 -4.61 4.62", "Si -5.32 -6.15 5.26", "C -5.32 -6.15 7.15", "Si -3.55 -6.15 7.80", "C -3.54 -6.14 9.69", "Si -5.31 -6.15 10.30", "O -5.10 -6.22 11.94", "H -5.81 -6.13 12.63", "C 0.00 -6.15 2.10 held", "H 0.00 -6.15 1.00 held", "Si 0.89 -4.61 2.73 held", "C 0.89 -4.61 4.62", "Si -0.00 -6.15 5.26", "C -0.00 -6.15 7.15", "Si -0.88 -1.53 7.77", "C -0.88 -1.52 9.65", "Si 0.02 -6.14 10.27", "O 0.28 -6.14 11.90", "H -0.43 -6.01 12.59", "C -2.66 -4.61 2.10 held", "H -2.66 -4.61 1.00 held", "Si -1.78 -3.08 2.73 held", "C -1.78 -3.07 4.62", "Si -2.66 -4.61 5.26", "C -2.66 -4.61 7.15", "Si -0.90 -4.61 7.79", "C -0.90 -4.61 9.69", "Si -2.66 -4.62 10.36", "O -2.62 -4.64 12.01", "C 0.00 -3.08 2.10 held", "H 0.00 -3.07 1.00 held", "Si 0.89 -1.54 2.73 held", "C 0.89 -1.54 4.63", "Si 0.00 -3.08 5.26", "C -0.00 -3.08 7.15", "Si 1.77 -3.08 7.79", "C -6.22 -10.77 9.72", "Si -0.02 -3.06 10.28", "O -0.11 -2.93 11.95", "H -0.94 -2.46 12.23", "C 0.00 -0.00 2.10 held", "H 0.00 0.00 1.00 held", "Si -4.44 -10.76 2.73 held", "C -4.44 -10.76 4.62", "Si -0.00 0.00 5.25", "C 0.00 0.00 7.14", "Si -6.22 -7.68 7.78", "C -6.22 -7.68 9.66", "Si -7.97 -7.69 10.32", "O -7.82 -7.73 11.98", "Si -2.49 -4.66 13.65", "O -1.09 -5.51 14.03", "O -2.17 -3.17 14.26", "C -3.90 -5.45 14.57", "C -3.70 -5.39 16.09", "H -0.29 -4.95 14.22", "H -2.89 -2.49 14.29", "H -4.83 -4.94 14.28", "H -4.03 -6.50 14.25", "H -3.59 -4.35 16.44", "H -4.55 -5.84 16.61", "H -2.79 -5.93 16.40", "Si 2.67 -4.28 13.60", "O 3.61 -2.92 13.81", "O 1.08 -4.00 13.94", "C 3.30 -5.55 14.78", "C 3.20 -5.05 16.24", "H 3.27 -2.18 13.23", "H 0.61 -3.54 13.17", "H 2.72 -6.48 14.66", "H 4.35 -5.81 14.56", "H 2.16 -4.81 16.51", "H 3.56 -5.83 16.93", "H 3.81 -4.15 16.39"]}, "run_times": ["rev-vdW-DF2 relaxation of a molecule in VASP, with the learned potential PET-MAD-S choosing the steps, 2 runs (14 atoms): 258 to 2,237 s each on 32 vCPUs (AMD EPYC, Intel Xeon).", "single points of a molecule in VASP, in rev-vdW-DF2, optB88-vdW, BEEF-vdW (14 atoms): 453 s on 32 vCPUs (AMD EPYC).", "single points of a molecule in VASP, in r²SCAN+rVV10 (14 atoms): 274 s on 32 vCPUs (AMD EPYC).", "rev-vdW-DF2 relaxation of a molecule in VASP, with the learned potential PET-MAD-S choosing the steps (3 atoms): 206 s on 8 vCPUs (AMD EPYC).", "single points of a molecule in VASP, in rev-vdW-DF2, optB88-vdW, BEEF-vdW (3 atoms): 410 s on 8 vCPUs (AMD EPYC).", "single points of a molecule in VASP, in r²SCAN+rVV10 (3 atoms): 295 s on 8 vCPUs (AMD EPYC).", "search over packings with the learned potential PET-MAD-S and D3, 2 runs (77 to 99 atoms): 375 to 639 s each on 32 vCPUs (AMD EPYC, Intel Xeon).", "rev-vdW-DF2 relaxation in VASP, with the learned potential PET-MAD-S choosing the steps, 11 runs (55 to 99 atoms): 177 to 395 s each on 32 vCPUs (AMD EPYC, Intel Xeon).", "single points in VASP, in rev-vdW-DF2, optB88-vdW, BEEF-vdW, 4 runs (55 to 99 atoms): 152 to 339 s each on 32 vCPUs (AMD EPYC, Intel Xeon).", "single points in VASP, in r²SCAN+rVV10, 6 runs (33 to 99 atoms): 242 to 492 s each on 32 vCPUs (AMD EPYC, Intel Xeon).", "single points in VASP, in rev-vdW-DF2, with spin, 2 runs (77 to 99 atoms): 200 to 408 s each on 32 vCPUs (Intel Xeon).", "search over packings with the learned potential PET-MAD-S and D3 (44 atoms): 185 s on 16 vCPUs (Intel Xeon).", "rev-vdW-DF2 relaxation in VASP, with the learned potential PET-MAD-S choosing the steps, 5 runs (33 to 44 atoms): 339 to 523 s each on 16 vCPUs (AMD EPYC, Intel Xeon).", "single points in VASP, in rev-vdW-DF2, optB88-vdW, BEEF-vdW, 2 runs (33 to 44 atoms): 510 to 978 s each on 16 vCPUs (AMD EPYC, Intel Xeon).", "single points in VASP, in rev-vdW-DF2, with spin (44 atoms): 372 s on 16 vCPUs (Intel Xeon)."]}